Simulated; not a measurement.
{"formula": "Cm2GeCl2", "space_group": "P-3m1", "property": "orbital make-up of the electronic states", "method": {"name": "r²SCAN+rVV10, with Löwdin's projections of the states", "program": "our DFT code", "known_error": "In our tests on 61 crystals, our DFT code and VASP agreed within 0.05 eV on a centre and 1 point on a share nine times in ten, but another choice of orbitals often changes a share by 10 to 60% of itself, and typically moves a centre by 0.1 eV, or by 0.3 for an early metal's d and 0.7 for a metal's p."}, "notes": ["Our DFT code projects the states on free atoms' orbitals, made orthogonal by Löwdin's method, and our own script averages over energy, so counts and shares are approximate.", "A shell's centre is the mean energy of the middle 80% of its filled states, over all its element's atoms, and its marks are the means around their 10% and 90% points. Its count includes its share of the bonds, so a formally empty shell has one too.", "Energies are from the valence-band top, and states are counted down to −12 eV, or −17 for Cm 6d, Ge 4s, Ge 4p and Cl 3p. A shell may have gaps between its marks, so its centre is a mean and needn't be a level. Weight in a distant band can pull a mark far out, and the centre too.", "In reality the 5f states of Cm are much changed by spin–orbit coupling and by correlation, which are left out, so their figures are only a rough guide.", "The shares of the highest filled and the lowest empty state are means over any states that are degenerate with them. Those within 0.3 eV can differ, since a flatter band nearby can outweigh that state.", "The rest of the states lies in shells that aren't named, such as most elements' outer s, or in no orbital, as between the atoms. Most metals' empty p shells aren't projected on, so their neighbours' counts and shares take in part of that weight.", "The d shell of Cm is wide enough to take in part of the neighbours' states, so its weight in the filled states can be too high.", "The remaining notes are on the crystal's structure and ground state.", "Nearly all the compounds of Cm from which the hull is built are copies of like elements' compounds, so a missing competing phase is likelier than usual.", "r²SCAN+rVV10 can choose the wrong magnetic order, or give one to a crystal that really has none."], "caution": "The crystal's structure or ground state is in some doubt; see the notes after the results.", "values": {"filled_shells": {"Cm 6d": {"electrons_per_atom": 1.8, "centre_eV": null, "lower_mark_eV": null, "upper_mark_eV": -0.5}, "Cm 5f": {"electrons_per_atom": 7.1, "centre_eV": -3.4, "lower_mark_eV": -3.7, "upper_mark_eV": -3.2}, "Ge 4s": {"electrons_per_atom": 1.3, "centre_eV": -7.58, "lower_mark_eV": -8.1, "upper_mark_eV": -6.0}, "Ge 4p": {"electrons_per_atom": 3.1, "centre_eV": -1.12, "lower_mark_eV": -2.6, "upper_mark_eV": -0.3}, "Cl 3p": {"electrons_per_atom": 5.3, "centre_eV": -5.07, "lower_mark_eV": -5.7, "upper_mark_eV": -4.0}}, "shares_within_0.3_eV_of_the_valence_band_top_percent": {"Ge 4p": 45, "Cm 6d": 37, "Cm 5f": 13, "Cl 3p": 4, "the rest": 2}, "shares_within_0.3_eV_of_the_conduction_band_bottom_percent": {"Cm 6d": 82, "Cm 5f": 8, "Cl 3p": 5, "Ge 4p": 3, "the rest": 3}, "shares_of_the_highest_filled_state_percent": {"Ge 4p": 43, "Cm 6d": 31, "Cm 5f": 18, "Cl 3p": 7, "the rest": 1}, "shares_of_the_lowest_empty_state_percent": {"Cm 6d": 89, "Cl 3p": 4, "Cm 5f": 3, "the rest": 3}}, "structure": {"cell": {"a": 4.192, "c": 9.019}, "sites": [["Cm", "2d", "1/3", "2/3", 0.1819], ["Ge", "1a", 0, 0, 0], ["Cl", "2d", "1/3", "2/3", 0.6473]], "relaxed_in": "r²SCAN+rVV10", "starting_structure": "a guess, made by putting other elements into another crystal's structure, with its cell estimated from like compounds, by learned potentials and a fit to DFT's volumes"}, "ground_state": {"method": "r²SCAN+rVV10", "program": "our DFT code", "energy_above_hull_meV_per_atom": 9, "magnetic_order": "antiferromagnetic"}, "notes_on_the_results": {"notes": ["Part of Cm 6d lies far down, among the s bands, which pull its lower mark down to −9.6 eV, and can pull its centre too, which comes out at −3.15 eV, so neither is given as a value.", "The remaining notes are on the crystal's structure and ground state.", "In r²SCAN+rVV10, a gap as narrow as this crystal's is often half the real one, or less."]}, "run_times": {"this_property": ["Our DFT code, r²SCAN+rVV10 single point with density of states (10 atoms, 245 k-points, 1,764-point k-mesh for the density of states, spin-polarised): 2.2 min on 16 vCPUs (Intel Xeon)."]}}